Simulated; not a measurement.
{"series": "The ideal strength of diamond-cubic crystals in shear on (0 0 1) along [1 1 0]", "what_changes": "the crystal", "about": "These values are gathered from the members' own records, and the series may have further members that aren't given here. A pair of members is compared in the methods that have both. The methods disagree on it if two put it in opposite orders, each by more than any stated margin, and it's otherwise too close to tell if one is within that margin. Signs are counted likewise. A percentage is null where the mean size is within the margin. Agreement between methods doesn't show that they're right.", "quantities": [{"quantity": "the peak stress, in GPa", "methods_and_checks": ["The ideal strength is the first peak of the true stress against the engineering strain, along a path that keeps the cell's periodicity and the symmetry that the load leaves. It is an upper bound for a crystal with no defects, and real ones usually fail far below it. Each functional followed its own path in VASP 6.6.1 (a patched build), but any value of HSE06's is an estimate from a single point. On the cases calculated so far, the main method missed its check against published measurements, most of them taken from abstracts or at second hand: a crystal's lowest limit in shear differed from the stress at an indenter's first pop-in by 38% (1.9 GPa) at the median of 22 crystals, and was the higher in 12, and the order was right in 83% of the pairs whose measurements differ by over 30%."], "members": [{"member": "diamond-cubic C", "note": "In r²SCAN the path becomes unstable at about 20.5% strain and 92.8 GPa, which is 99% of its highest stress, by a long elastic wave that runs along about (0.9, 0, 0.4) in x, y and z and moves the atoms along (-0.6, 0, -0.8). Beyond that the crystal would leave this path. It may fail there, or turn into a less symmetric form that carries more, which wasn't followed.", "r2SCAN": 93.7, "PBEsol": 96.2, "RPBE": 85.6, "HSE06": 102.8}, {"member": "diamond-cubic Si", "note": "HSE06's estimate is rough, since on its coarser k-mesh the same estimate of r²SCAN's own stress is 10% off.", "r2SCAN": 16.9, "PBEsol": 12.9, "RPBE": 14.3, "HSE06": 16.4}, {"member": "diamond-cubic Ge", "note": "HSE06's estimate is rough, since on its coarser k-mesh the same estimate of r²SCAN's own stress is 7% off.", "r2SCAN": 11.4, "PBEsol": 9.13, "RPBE": 8.8, "HSE06": 12.9}], "agreement": {"margin": 0.2, "all methods": {"on_each_member's_sign": {"agree": 3, "disagree": 0}, "on_each_pair's_order": {"agree": 3, "disagree": 0}}, "PBEsol against r2SCAN": {"on_each_member's_sign": {"agree": 3, "disagree": 0}, "on_each_pair's_order": {"agree": 3, "disagree": 0}, "mean_difference": -1.26, "mean_absolute_difference_as_percent_of_the_mean_size": 7.2, "mean_absolute_difference_in_changes_between_members_as_percent_of_their_mean_size": 7.9}, "RPBE against r2SCAN": {"on_each_member's_sign": {"agree": 3, "disagree": 0}, "on_each_pair's_order": {"agree": 3, "disagree": 0}, "mean_difference": -4.43, "mean_absolute_difference_as_percent_of_the_mean_size": 10.9, "mean_absolute_difference_in_changes_between_members_as_percent_of_their_mean_size": 6.7}, "HSE06 against r2SCAN": {"on_each_member's_sign": {"agree": 3, "disagree": 0}, "on_each_pair's_order": {"agree": 3, "disagree": 0}, "mean_difference": 3.37, "mean_absolute_difference_as_percent_of_the_mean_size": 9.1, "mean_absolute_difference_in_changes_between_members_as_percent_of_their_mean_size": 11.7}}}, {"quantity": "the strain at the peak, in per cent", "methods_and_checks": ["The ideal strength is the first peak of the true stress against the engineering strain, along a path that keeps the cell's periodicity and the symmetry that the load leaves. It is an upper bound for a crystal with no defects, and real ones usually fail far below it. Each functional followed its own path in VASP 6.6.1 (a patched build), but any value of HSE06's is an estimate from a single point. On the cases calculated so far, the main method missed its check against published measurements, most of them taken from abstracts or at second hand: a crystal's lowest limit in shear differed from the stress at an indenter's first pop-in by 38% (1.9 GPa) at the median of 22 crystals, and was the higher in 12, and the order was right in 83% of the pairs whose measurements differ by over 30%."], "members": [{"member": "diamond-cubic C", "note": "In r²SCAN the path becomes unstable at about 20.5% strain and 92.8 GPa, which is 99% of its highest stress, by a long elastic wave that runs along about (0.9, 0, 0.4) in x, y and z and moves the atoms along (-0.6, 0, -0.8). Beyond that the crystal would leave this path. It may fail there, or turn into a less symmetric form that carries more, which wasn't followed.", "r2SCAN": 21.0, "PBEsol": 22.0, "RPBE": 21.0}, {"member": "diamond-cubic Si", "note": "HSE06's estimate is rough, since on its coarser k-mesh the same estimate of r²SCAN's own stress is 10% off.", "r2SCAN": 28.0, "PBEsol": 24.5, "RPBE": 26.8}, {"member": "diamond-cubic Ge", "note": "HSE06's estimate is rough, since on its coarser k-mesh the same estimate of r²SCAN's own stress is 7% off.", "r2SCAN": 26.8, "PBEsol": 24.5, "RPBE": 24.5}], "agreement": {"margin": 2.0, "all methods": {"on_each_member's_sign": {"agree": 3, "disagree": 0}, "on_each_pair's_order": {"agree": 2, "disagree": 0, "too_close_to_tell": 1}}, "PBEsol against r2SCAN": {"on_each_member's_sign": {"agree": 3, "disagree": 0}, "on_each_pair's_order": {"agree": 2, "disagree": 0, "too_close_to_tell": 1}, "mean_difference": -1.6, "mean_absolute_difference_as_percent_of_the_mean_size": 9.0, "mean_absolute_difference_in_changes_between_members_as_percent_of_their_mean_size": 64.3}, "RPBE against r2SCAN": {"on_each_member's_sign": {"agree": 3, "disagree": 0}, "on_each_pair's_order": {"agree": 2, "disagree": 0, "too_close_to_tell": 1}, "mean_difference": -1.17, "mean_absolute_difference_as_percent_of_the_mean_size": 4.6, "mean_absolute_difference_in_changes_between_members_as_percent_of_their_mean_size": 32.9}}}]}